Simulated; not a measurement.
{"series": "Thermal ALD on NiSi₂(111) with Si2Cl6 and then H2", "what_changes": "the metal's precursor", "about": "These values are gathered from the members' own records, and the series may have further members that aren't given here. A pair of members is compared in the methods that have both. The methods disagree on it if two put it in opposite orders, each by more than any stated margin, and it's otherwise too close to tell if one is within that margin. Signs are counted likewise. A percentage is null where the mean size is within the margin. Agreement between methods doesn't show that they're right.", "quantities": [{"quantity": "the lowest temperature at which the precursor by itself goes on depositing its metal, or a carbide, nitride, oxide or phosphide of it, in K", "methods_and_checks": ["Our own mean-field simulations of thermal ALD on one face of the film, every 25 °C from 50 to 650 °C, with rate constants from plane-wave DFT: rev-vdW-DF2's structures and vibrations, and each functional's single points. Doses are 10 Pa of the precursor for 2 s and 100 Pa of each co-reactant for 10 s. optB88-vdW is close kin to rev-vdW-DF2, and RPBE has no dispersion, which can give a molecule a false barrier to landing. The model has only the film's own surface and buries free carbon only where a quantity says so, so it can miss the decomposition that ends a real window. It assumes that by-products never return, so that an uphill cycle can run, that a dose of Si or B limits itself, and that just one layer of a compound film can react in a cycle, and mixes freely. It also assumes that H and a co-reactant's own species don't crowd the precursor's, though in DFT's layers they do. Many windows rest on that, so a note gives rev-vdW-DF2's value with shared crowding where it differs. Each cycle has its own list of steps, whose choice can change a carbon-bearing precursor's growth hundreds of times, and decide whether there is any. A full layer can jam, since a step's products need their whole size in it, which can give a false lack of growth. Growth can be very sensitive to those sizes: making one residue 7% smaller cut one cycle's a hundredfold, and giving fragments that differ only in H their own sizes, in place of one, moved some onsets by over 200 K, in several functionals alike. Growth counts as the film's where it's near its composition, the precursor doesn't go on depositing with its residues, and no one foreign solid stays favoured, with over one atom a nm² of its foreign elements on the face, through all the doses (in unlimited growth, the precursor's) of the last cycle, or of most of the last ones where they swing. One usually is after some dose, so a real film may be impure. Growth doesn't count as self-limited where a longer dose of the precursor, or of a co-reactant with Al or Zn, was found to raise the deposit steeply, to several layers. All four functionals put every checked deposition from a halide, a carbonyl or RuO4 too far uphill, by about half of its enthalpy's mean size, so a lack of growth, or etching, may be false even where they agree. This model missed our pass mark against published processes (70% of each outcome right, and temperatures within 50 K, better than guessing their median and 75% in order). So did an earlier version, whose cases guided its changes. It ran at its own doses, on flat faces, and is fitted to no case, but wasn't built blind to any. Growth counted, self-limited or not, at any temperature that the paper tried, unless one foreign solid stayed favoured. The figures are rev-vdW-DF2's. Its new cases are too few for a pass. Of 6 processes that grew the metal, it grew it in 3, but all of those are just old cases with one more dose. In 6 that grew an oxide or a nitride, it grew no metal, but nothing else either. For 7 precursors, its temperatures of decomposition were a mean 219 K from the published ones (42% of the absolute temperature; +162 K with its sign), or 120 K (23%; +40 K) if their carbon can become graphite, against 85 K for guessing their median. Many of the published ones are only upper bounds, and one is disputed. On the old cases, which are no test of the changes, it grew the metal in 19 of the 24 that did (RPBE in 4, and rev-vdW-DF2 in 2 if every adsorbate crowds every other), and wrongly in 3 of the 11 that didn't. It was off by 78 K (16%; +58 K) in 18 lowest reported temperatures of growth, against 47 K for guessing, and by 267 K (50%; +255 K) in 8 of decomposition, or 126 K (24%; +37 K) with graphite, against 86 K. Temperatures outside 50 to 650 °C count as those ends, and without graphite 9 of the 15 precursors didn't decompose below 650 °C. Most of the processes that grew the metal burn the ligands of Ru, Rh or Ir, and none confirms the model's growth from a chloride, or of a silicide or an aluminide. The model also missed our pass mark on published processes for Co, Cu, Ni, Pt, W and four nitrides, with no silicide or aluminide among them. They were listed beforehand, but the model was then changed after runs on closely related cycles, and a few weren't calculated. In rev-vdW-DF2 it grew the metal in 13 of 15 that did (7 if every adsorbate crowds every other, and 4 in RPBE), though two of those were only a Cu precursor's own decomposition. The count stayed at 13 until more of nitrogen's steps were added, which made it 14, but that came after these results had been seen, so the gain is no test. It grew the metal in just 2 of 12 more that had been set aside as poorer tests. It grew a conducting nitride in 2 of 10 that did, and only from 450 °C. Of 28 that gave an oxide, another nitride or nothing, it wrongly grew the conductor in 11 (4 with that crowding), and nothing in 14. With O₂ or O₃ as the only co-reactant, all 12 processes of Co, Cu, Ni and W really gave oxides, but it gave the metal in 7. It was off by a mean 122 K (23% of the absolute temperature; +89 K with its sign) in 11 lowest reported temperatures of growth, most of all on the nitrides, against 79 K for guessing their median. In 11 temperatures of decomposition, many only bounds and none on Cu or Ni, it was off by 264 K (51%; +264 K), or 135 K (26%; +84 K) with graphite, against 66 K. Those figures count as 650 °C the 2 that didn't grow below that, and the 7 that didn't decompose (1 with graphite)."], "members": [{"member": "Ni(CH2CHCH2)2", "note": "Any metal from the precursor by itself grows at this compound face's rates, though it would soon cover the face, so such growth may be false. The precursor's carbon has no sink in the model's main runs, so any that stays shuts the face, and limits the growth by assumption. A lack of deposition by the precursor alone, or a window's upper end, is therefore no sign that it's stable. In the other limit, if its carbon can also become graphite with no barrier, which may be too easy, the precursor alone first goes on depositing at 250 °C in rev-vdW-DF2. Only bare C atoms and chains become graphite, so any other fragments can jam the face, and delay that by over 100 K. Near or below the simulated amounts of Ni* and CH2CHCH2*, DFT's layers rebuild the face or react, so their saturation is unsure, and a real face may go on reacting.", "rev-vdW-DF2": 523.0, "r²SCAN+rVV10": 523.0, "optB88-vdW": 523.0, "RPBE": 498.0}, {"member": "Ni(CH2CHCH2)Cp", "note": "No temperature can be given in RPBE. With shared crowding, 823 K. Any metal from the precursor by itself grows at this compound face's rates, though it would soon cover the face, so such growth may be false. The precursor's carbon has no sink in the model's main runs, so any that stays shuts the face, and limits the growth by assumption. A lack of deposition by the precursor alone, or a window's upper end, is therefore no sign that it's stable. In the other limit, if its carbon can also become graphite with no barrier, which may be too easy, the precursor alone first goes on depositing at 550 °C in rev-vdW-DF2. Only bare C atoms and chains become graphite, so any other fragments can jam the face, and delay that by over 100 K. Near or below the simulated amounts of Ni*, DFT's layers rebuild the face or react, so their saturation is unsure, and a real face may go on reacting.", "rev-vdW-DF2": 873.0, "r²SCAN+rVV10": 898.0, "optB88-vdW": 873.0}, {"member": "Ni(CO)4", "note": "No temperature can be given in RPBE. With shared crowding, none. Any metal from the precursor by itself grows at this compound face's rates, though it would soon cover the face, so such growth may be false. The precursor's carbon has no sink in the model's main runs, so any that stays shuts the face, and limits the growth by assumption. A lack of deposition by the precursor alone, or a window's upper end, is therefore no sign that it's stable. In the other limit, if its carbon can also become graphite with no barrier, which may be too easy, the precursor alone first goes on depositing at 275 °C in rev-vdW-DF2. Only bare C atoms and chains become graphite, so any other fragments can jam the face, and delay that by over 100 K. Near or below the simulated amounts of Ni*, DFT's layers rebuild the face or react, so their saturation is unsure, and a real face may go on reacting.", "optB88-vdW": 498.0}, {"member": "Ni(EtCp)2", "note": "No temperature can be given in RPBE. With shared crowding, none. Any metal from the precursor by itself grows at this compound face's rates, though it would soon cover the face, so such growth may be false. The precursor's carbon has no sink in the model's main runs, so any that stays shuts the face, and limits the growth by assumption. A lack of deposition by the precursor alone, or a window's upper end, is therefore no sign that it's stable. In the other limit, if its carbon can also become graphite with no barrier, which may be too easy, the precursor alone first goes on depositing at 150 °C in rev-vdW-DF2. Only bare C atoms and chains become graphite, so any other fragments can jam the face, and delay that by over 100 K. Near or below the simulated amounts of Ni*, DFT's layers rebuild the face or react, so their saturation is unsure, and a real face may go on reacting.", "rev-vdW-DF2": 423.0, "optB88-vdW": 398.0}, {"member": "Ni(Me-amd)2", "note": "With shared crowding, 748 K. Any metal from the precursor by itself grows at this compound face's rates, though it would soon cover the face, so such growth may be false. As the precursor lands, a ligand already lets go of much of its hold on the metal, so its binding includes that, and its first barriers aren't those of the whole molecule. Whether a search finds such a form is partly chance, and can make similar precursors' binding differ by over 2 eV. The precursor's carbon has no sink in the model's main runs, so any that stays shuts the face, and limits the growth by assumption. A lack of deposition by the precursor alone, or a window's upper end, is therefore no sign that it's stable. In the other limit, if its carbon can also become graphite with no barrier, which may be too easy, the precursor alone first goes on depositing at 325 °C in rev-vdW-DF2. Only bare C atoms and chains become graphite, so any other fragments can jam the face, and delay that by over 100 K. Near or below the simulated amounts of Ni*, DFT's layers rebuild the face or react, so their saturation is unsure, and a real face may go on reacting.", "RPBE": 673.0}, {"member": "Ni(PF3)4", "note": "None up to 923 K in rev-vdW-DF2, r²SCAN+rVV10, optB88-vdW and RPBE."}, {"member": "Ni(acac)2", "note": "No temperature can be given in rev-vdW-DF2, r²SCAN+rVV10, optB88-vdW and RPBE. The precursor's carbon has no sink in the model's main runs, so any that stays shuts the face, and limits the growth by assumption. A lack of deposition by the precursor alone, or a window's upper end, is therefore no sign that it's stable. In the other limit, if its carbon can also become graphite with no barrier, which may be too easy, the precursor alone still stops up to 650 °C in rev-vdW-DF2. Other residues, or fragments that don't reach bare C, can still shut the face, so that is no sign of stability either. Near or below the simulated amounts of O*, DFT's layers rebuild the face or react, so their saturation is unsure, and a real face may go on reacting."}, {"member": "Ni(dmap)2", "note": "No temperature can be given in RPBE. With shared crowding, none. Any metal from the precursor by itself grows at this compound face's rates, though it would soon cover the face, so such growth may be false. The precursor's carbon has no sink in the model's main runs, so any that stays shuts the face, and limits the growth by assumption. A lack of deposition by the precursor alone, or a window's upper end, is therefore no sign that it's stable. In the other limit, if its carbon can also become graphite with no barrier, which may be too easy, the precursor alone still stops up to 650 °C in rev-vdW-DF2. Other residues, or fragments that don't reach bare C, can still shut the face, so that is no sign of stability either. Near or below the simulated amounts of O*, DFT's layers rebuild the face or react, so their saturation is unsure, and a real face may go on reacting.", "rev-vdW-DF2": 823.0, "r²SCAN+rVV10": 898.0, "optB88-vdW": 848.0}, {"member": "Ni(iPr-amd)2", "note": "No temperature can be given in RPBE. With shared crowding, 773 K. Any metal from the precursor by itself grows at this compound face's rates, though it would soon cover the face, so such growth may be false. As the precursor lands, a ligand already lets go of much of its hold on the metal, so its binding includes that, and its first barriers aren't those of the whole molecule. Whether a search finds such a form is partly chance, and can make similar precursors' binding differ by over 2 eV. The precursor's carbon has no sink in the model's main runs, so any that stays shuts the face, and limits the growth by assumption. A lack of deposition by the precursor alone, or a window's upper end, is therefore no sign that it's stable. Only bare C atoms and chains become graphite, so any other fragments can jam the face, and delay that by over 100 K.", "r²SCAN+rVV10": 673.0}, {"member": "Ni(iPr-dad)2", "note": "No temperature can be given in RPBE. With shared crowding, 723 K. Any metal from the precursor by itself grows at this compound face's rates, though it would soon cover the face, so such growth may be false. The precursor's carbon has no sink in the model's main runs, so any that stays shuts the face, and limits the growth by assumption. A lack of deposition by the precursor alone, or a window's upper end, is therefore no sign that it's stable. In the other limit, if its carbon can also become graphite with no barrier, which may be too easy, the precursor alone first goes on depositing at 400 °C in rev-vdW-DF2. Only bare C atoms and chains become graphite, so any other fragments can jam the face, and delay that by over 100 K.", "rev-vdW-DF2": 673.0, "r²SCAN+rVV10": 698.0, "optB88-vdW": 673.0}, {"member": "Ni(tmeda)Cl2", "note": "With shared crowding, 898 K. Any metal from the precursor by itself grows at this compound face's rates, though it would soon cover the face, so such growth may be false. The precursor's carbon has no sink in the model's main runs, so any that stays shuts the face, and limits the growth by assumption. A lack of deposition by the precursor alone, or a window's upper end, is therefore no sign that it's stable. In the other limit, if its carbon can also become graphite with no barrier, which may be too easy, the precursor alone first goes on depositing at 575 °C in rev-vdW-DF2. Only bare C atoms and chains become graphite, so any other fragments can jam the face, and delay that by over 100 K. Each functional takes free Ni(tmeda)Cl2 at its own lowest spin, with 0 unpaired electrons in rev-vdW-DF2, but 2 in r²SCAN+rVV10 and 2 in RPBE. On the face they all began from rev-vdW-DF2's spin, so one that favours another may bind it too weakly, by up to several tenths of an eV. Near or below the simulated amounts of Ni* and Cl*, DFT's layers rebuild the face or react, so their saturation is unsure, and a real face may go on reacting.", "rev-vdW-DF2": 848.0, "r²SCAN+rVV10": 848.0, "optB88-vdW": 848.0, "RPBE": 723.0}, {"member": "NiCl2", "note": "For this halide the functionals may err downhill. rev-vdW-DF2's enthalpy of NiCl2(g) → Ni(s) + Cl2(g) at 25 °C is 0.29 eV, 63% under CCSD(T)'s 0.78 (which uses the metal's measured sublimation), and optB88-vdW's is near it. So their growth, above all by the precursor alone, may be false or begin too cold. Any metal from the precursor by itself grows at this compound face's rates, though it would soon cover the face, so such growth may be false. In rev-vdW-DF2 NiCl2's dose is over 10,000 times its vapour pressure at 50 to 275 °C, so it would probably just condense there. The model doesn't let it, so any growth there may be false. Near or below the simulated amounts of Ni* and Cl*, DFT's layers rebuild the face or react, so their saturation is unsure, and a real face may go on reacting.", "r²SCAN+rVV10": 923.0, "RPBE": 898.0}, {"member": "NiCp(NO)", "note": "No temperature can be given in r²SCAN+rVV10, optB88-vdW and RPBE. Any metal from the precursor by itself grows at this compound face's rates, though it would soon cover the face, so such growth may be false. The precursor's carbon has no sink in the model's main runs, so any that stays shuts the face, and limits the growth by assumption. A lack of deposition by the precursor alone, or a window's upper end, is therefore no sign that it's stable. In the other limit, if its carbon can also become graphite with no barrier, which may be too easy, the precursor alone still stops up to 650 °C in rev-vdW-DF2. Other residues, or fragments that don't reach bare C, can still shut the face, so that is no sign of stability either. Near or below the simulated amounts of N* and O*, DFT's layers rebuild the face or react, so their saturation is unsure, and a real face may go on reacting.", "rev-vdW-DF2": 923.0}, {"member": "NiCp2", "note": "No temperature can be given in r²SCAN+rVV10 and RPBE. Any metal from the precursor by itself grows at this compound face's rates, though it would soon cover the face, so such growth may be false. The precursor's carbon has no sink in the model's main runs, so any that stays shuts the face, and limits the growth by assumption. A lack of deposition by the precursor alone, or a window's upper end, is therefore no sign that it's stable. In the other limit, if its carbon can also become graphite with no barrier, which may be too easy, the precursor alone first goes on depositing at 625 °C in rev-vdW-DF2. Only bare C atoms and chains become graphite, so any other fragments can jam the face, and delay that by over 100 K. Near or below the simulated amounts of Ni*, DFT's layers rebuild the face or react, so their saturation is unsure, and a real face may go on reacting.", "rev-vdW-DF2": 923.0, "optB88-vdW": 898.0}]}, {"quantity": "the lowest temperature at which one dose of the precursor by itself leaves a C atom a nm² in broken ligands, in K", "methods_and_checks": ["Our own mean-field simulations of thermal ALD on one face of the film, every 25 °C from 50 to 650 °C, with rate constants from plane-wave DFT: rev-vdW-DF2's structures and vibrations, and each functional's single points. Doses are 10 Pa of the precursor for 2 s and 100 Pa of each co-reactant for 10 s. optB88-vdW is close kin to rev-vdW-DF2, and RPBE has no dispersion, which can give a molecule a false barrier to landing. The model has only the film's own surface and buries free carbon only where a quantity says so, so it can miss the decomposition that ends a real window. It assumes that by-products never return, so that an uphill cycle can run, that a dose of Si or B limits itself, and that just one layer of a compound film can react in a cycle, and mixes freely. It also assumes that H and a co-reactant's own species don't crowd the precursor's, though in DFT's layers they do. Many windows rest on that, so a note gives rev-vdW-DF2's value with shared crowding where it differs. Each cycle has its own list of steps, whose choice can change a carbon-bearing precursor's growth hundreds of times, and decide whether there is any. A full layer can jam, since a step's products need their whole size in it, which can give a false lack of growth. Growth can be very sensitive to those sizes: making one residue 7% smaller cut one cycle's a hundredfold, and giving fragments that differ only in H their own sizes, in place of one, moved some onsets by over 200 K, in several functionals alike. Growth counts as the film's where it's near its composition, the precursor doesn't go on depositing with its residues, and no one foreign solid stays favoured, with over one atom a nm² of its foreign elements on the face, through all the doses (in unlimited growth, the precursor's) of the last cycle, or of most of the last ones where they swing. One usually is after some dose, so a real film may be impure. Growth doesn't count as self-limited where a longer dose of the precursor, or of a co-reactant with Al or Zn, was found to raise the deposit steeply, to several layers. All four functionals put every checked deposition from a halide, a carbonyl or RuO4 too far uphill, by about half of its enthalpy's mean size, so a lack of growth, or etching, may be false even where they agree. This model missed our pass mark against published processes (70% of each outcome right, and temperatures within 50 K, better than guessing their median and 75% in order). So did an earlier version, whose cases guided its changes. It ran at its own doses, on flat faces, and is fitted to no case, but wasn't built blind to any. Growth counted, self-limited or not, at any temperature that the paper tried, unless one foreign solid stayed favoured. The figures are rev-vdW-DF2's. Its new cases are too few for a pass. Of 6 processes that grew the metal, it grew it in 3, but all of those are just old cases with one more dose. In 6 that grew an oxide or a nitride, it grew no metal, but nothing else either. For 7 precursors, its temperatures of decomposition were a mean 219 K from the published ones (42% of the absolute temperature; +162 K with its sign), or 120 K (23%; +40 K) if their carbon can become graphite, against 85 K for guessing their median. Many of the published ones are only upper bounds, and one is disputed. On the old cases, which are no test of the changes, it grew the metal in 19 of the 24 that did (RPBE in 4, and rev-vdW-DF2 in 2 if every adsorbate crowds every other), and wrongly in 3 of the 11 that didn't. It was off by 78 K (16%; +58 K) in 18 lowest reported temperatures of growth, against 47 K for guessing, and by 267 K (50%; +255 K) in 8 of decomposition, or 126 K (24%; +37 K) with graphite, against 86 K. Temperatures outside 50 to 650 °C count as those ends, and without graphite 9 of the 15 precursors didn't decompose below 650 °C. Most of the processes that grew the metal burn the ligands of Ru, Rh or Ir, and none confirms the model's growth from a chloride, or of a silicide or an aluminide. The model also missed our pass mark on published processes for Co, Cu, Ni, Pt, W and four nitrides, with no silicide or aluminide among them. They were listed beforehand, but the model was then changed after runs on closely related cycles, and a few weren't calculated. In rev-vdW-DF2 it grew the metal in 13 of 15 that did (7 if every adsorbate crowds every other, and 4 in RPBE), though two of those were only a Cu precursor's own decomposition. The count stayed at 13 until more of nitrogen's steps were added, which made it 14, but that came after these results had been seen, so the gain is no test. It grew the metal in just 2 of 12 more that had been set aside as poorer tests. It grew a conducting nitride in 2 of 10 that did, and only from 450 °C. Of 28 that gave an oxide, another nitride or nothing, it wrongly grew the conductor in 11 (4 with that crowding), and nothing in 14. With O₂ or O₃ as the only co-reactant, all 12 processes of Co, Cu, Ni and W really gave oxides, but it gave the metal in 7. It was off by a mean 122 K (23% of the absolute temperature; +89 K with its sign) in 11 lowest reported temperatures of growth, most of all on the nitrides, against 79 K for guessing their median. In 11 temperatures of decomposition, many only bounds and none on Cu or Ni, it was off by 264 K (51%; +264 K), or 135 K (26%; +84 K) with graphite, against 66 K. Those figures count as 650 °C the 2 that didn't grow below that, and the 7 that didn't decompose (1 with graphite)."], "members": [{"member": "Ni(CH2CHCH2)2", "note": "Perhaps lower in rev-vdW-DF2, r²SCAN+rVV10, optB88-vdW and RPBE. With shared crowding, 473 K. Any metal from the precursor by itself grows at this compound face's rates, though it would soon cover the face, so such growth may be false. The precursor's carbon has no sink in the model's main runs, so any that stays shuts the face, and limits the growth by assumption. A lack of deposition by the precursor alone, or a window's upper end, is therefore no sign that it's stable. In the other limit, if its carbon can also become graphite with no barrier, which may be too easy, the precursor alone first goes on depositing at 250 °C in rev-vdW-DF2. Only bare C atoms and chains become graphite, so any other fragments can jam the face, and delay that by over 100 K. Near or below the simulated amounts of Ni* and CH2CHCH2*, DFT's layers rebuild the face or react, so their saturation is unsure, and a real face may go on reacting.", "rev-vdW-DF2": 323.0, "r²SCAN+rVV10": 323.0, "optB88-vdW": 323.0, "RPBE": 323.0}, {"member": "Ni(CH2CHCH2)Cp", "note": "Perhaps lower in rev-vdW-DF2, r²SCAN+rVV10, optB88-vdW and RPBE. With shared crowding, 448 K. Any metal from the precursor by itself grows at this compound face's rates, though it would soon cover the face, so such growth may be false. The precursor's carbon has no sink in the model's main runs, so any that stays shuts the face, and limits the growth by assumption. A lack of deposition by the precursor alone, or a window's upper end, is therefore no sign that it's stable. In the other limit, if its carbon can also become graphite with no barrier, which may be too easy, the precursor alone first goes on depositing at 550 °C in rev-vdW-DF2. Only bare C atoms and chains become graphite, so any other fragments can jam the face, and delay that by over 100 K. Near or below the simulated amounts of Ni*, DFT's layers rebuild the face or react, so their saturation is unsure, and a real face may go on reacting.", "rev-vdW-DF2": 323.0, "r²SCAN+rVV10": 323.0, "optB88-vdW": 323.0, "RPBE": 323.0}, {"member": "Ni(CO)4", "note": "None up to 923 K in rev-vdW-DF2, r²SCAN+rVV10, optB88-vdW and RPBE. Any metal from the precursor by itself grows at this compound face's rates, though it would soon cover the face, so such growth may be false. The precursor's carbon has no sink in the model's main runs, so any that stays shuts the face, and limits the growth by assumption. A lack of deposition by the precursor alone, or a window's upper end, is therefore no sign that it's stable. In the other limit, if its carbon can also become graphite with no barrier, which may be too easy, the precursor alone first goes on depositing at 275 °C in rev-vdW-DF2. Only bare C atoms and chains become graphite, so any other fragments can jam the face, and delay that by over 100 K. Near or below the simulated amounts of Ni*, DFT's layers rebuild the face or react, so their saturation is unsure, and a real face may go on reacting."}, {"member": "Ni(EtCp)2", "note": "None up to 923 K in RPBE. Perhaps lower in rev-vdW-DF2, r²SCAN+rVV10 and optB88-vdW. Any metal from the precursor by itself grows at this compound face's rates, though it would soon cover the face, so such growth may be false. The precursor's carbon has no sink in the model's main runs, so any that stays shuts the face, and limits the growth by assumption. A lack of deposition by the precursor alone, or a window's upper end, is therefore no sign that it's stable. In the other limit, if its carbon can also become graphite with no barrier, which may be too easy, the precursor alone first goes on depositing at 150 °C in rev-vdW-DF2. Only bare C atoms and chains become graphite, so any other fragments can jam the face, and delay that by over 100 K. Near or below the simulated amounts of Ni*, DFT's layers rebuild the face or react, so their saturation is unsure, and a real face may go on reacting.", "rev-vdW-DF2": 323.0, "r²SCAN+rVV10": 323.0, "optB88-vdW": 323.0}, {"member": "Ni(Me-amd)2", "note": "Perhaps lower in rev-vdW-DF2, r²SCAN+rVV10, optB88-vdW and RPBE. With shared crowding, 398 K. Any metal from the precursor by itself grows at this compound face's rates, though it would soon cover the face, so such growth may be false. As the precursor lands, a ligand already lets go of much of its hold on the metal, so its binding includes that, and its first barriers aren't those of the whole molecule. Whether a search finds such a form is partly chance, and can make similar precursors' binding differ by over 2 eV. The precursor's carbon has no sink in the model's main runs, so any that stays shuts the face, and limits the growth by assumption. A lack of deposition by the precursor alone, or a window's upper end, is therefore no sign that it's stable. In the other limit, if its carbon can also become graphite with no barrier, which may be too easy, the precursor alone first goes on depositing at 325 °C in rev-vdW-DF2. Only bare C atoms and chains become graphite, so any other fragments can jam the face, and delay that by over 100 K. Near or below the simulated amounts of Ni*, DFT's layers rebuild the face or react, so their saturation is unsure, and a real face may go on reacting.", "rev-vdW-DF2": 323.0, "r²SCAN+rVV10": 323.0, "optB88-vdW": 323.0, "RPBE": 323.0}, {"member": "Ni(acac)2", "note": "None up to 923 K in RPBE. Perhaps lower in rev-vdW-DF2, r²SCAN+rVV10 and optB88-vdW. The precursor's carbon has no sink in the model's main runs, so any that stays shuts the face, and limits the growth by assumption. A lack of deposition by the precursor alone, or a window's upper end, is therefore no sign that it's stable. In the other limit, if its carbon can also become graphite with no barrier, which may be too easy, the precursor alone still stops up to 650 °C in rev-vdW-DF2. Other residues, or fragments that don't reach bare C, can still shut the face, so that is no sign of stability either. Near or below the simulated amounts of O*, DFT's layers rebuild the face or react, so their saturation is unsure, and a real face may go on reacting.", "rev-vdW-DF2": 323.0, "r²SCAN+rVV10": 323.0, "optB88-vdW": 323.0}, {"member": "Ni(dmap)2", "note": "None up to 923 K in RPBE. Perhaps lower in rev-vdW-DF2, r²SCAN+rVV10 and optB88-vdW. With shared crowding, 473 K. Any metal from the precursor by itself grows at this compound face's rates, though it would soon cover the face, so such growth may be false. The precursor's carbon has no sink in the model's main runs, so any that stays shuts the face, and limits the growth by assumption. A lack of deposition by the precursor alone, or a window's upper end, is therefore no sign that it's stable. In the other limit, if its carbon can also become graphite with no barrier, which may be too easy, the precursor alone still stops up to 650 °C in rev-vdW-DF2. Other residues, or fragments that don't reach bare C, can still shut the face, so that is no sign of stability either. Near or below the simulated amounts of O*, DFT's layers rebuild the face or react, so their saturation is unsure, and a real face may go on reacting.", "rev-vdW-DF2": 323.0, "r²SCAN+rVV10": 323.0, "optB88-vdW": 323.0}, {"member": "Ni(iPr-amd)2", "note": "None up to 923 K in RPBE. Any metal from the precursor by itself grows at this compound face's rates, though it would soon cover the face, so such growth may be false. As the precursor lands, a ligand already lets go of much of its hold on the metal, so its binding includes that, and its first barriers aren't those of the whole molecule. Whether a search finds such a form is partly chance, and can make similar precursors' binding differ by over 2 eV. The precursor's carbon has no sink in the model's main runs, so any that stays shuts the face, and limits the growth by assumption. A lack of deposition by the precursor alone, or a window's upper end, is therefore no sign that it's stable. Only bare C atoms and chains become graphite, so any other fragments can jam the face, and delay that by over 100 K."}, {"member": "Ni(iPr-dad)2", "note": "None up to 923 K in RPBE. With shared crowding, 448 K. Any metal from the precursor by itself grows at this compound face's rates, though it would soon cover the face, so such growth may be false. The precursor's carbon has no sink in the model's main runs, so any that stays shuts the face, and limits the growth by assumption. A lack of deposition by the precursor alone, or a window's upper end, is therefore no sign that it's stable. In the other limit, if its carbon can also become graphite with no barrier, which may be too easy, the precursor alone first goes on depositing at 400 °C in rev-vdW-DF2. Only bare C atoms and chains become graphite, so any other fragments can jam the face, and delay that by over 100 K.", "rev-vdW-DF2": 373.0, "r²SCAN+rVV10": 373.0, "optB88-vdW": 398.0}, {"member": "Ni(tmeda)Cl2", "note": "None up to 923 K in rev-vdW-DF2, r²SCAN+rVV10 and optB88-vdW. Any metal from the precursor by itself grows at this compound face's rates, though it would soon cover the face, so such growth may be false. The precursor's carbon has no sink in the model's main runs, so any that stays shuts the face, and limits the growth by assumption. A lack of deposition by the precursor alone, or a window's upper end, is therefore no sign that it's stable. In the other limit, if its carbon can also become graphite with no barrier, which may be too easy, the precursor alone first goes on depositing at 575 °C in rev-vdW-DF2. Only bare C atoms and chains become graphite, so any other fragments can jam the face, and delay that by over 100 K. Each functional takes free Ni(tmeda)Cl2 at its own lowest spin, with 0 unpaired electrons in rev-vdW-DF2, but 2 in r²SCAN+rVV10 and 2 in RPBE. On the face they all began from rev-vdW-DF2's spin, so one that favours another may bind it too weakly, by up to several tenths of an eV. Near or below the simulated amounts of Ni* and Cl*, DFT's layers rebuild the face or react, so their saturation is unsure, and a real face may go on reacting.", "RPBE": 923.0}, {"member": "NiCp(NO)", "note": "Perhaps lower in rev-vdW-DF2, r²SCAN+rVV10 and optB88-vdW. With shared crowding, 498 K. Any metal from the precursor by itself grows at this compound face's rates, though it would soon cover the face, so such growth may be false. The precursor's carbon has no sink in the model's main runs, so any that stays shuts the face, and limits the growth by assumption. A lack of deposition by the precursor alone, or a window's upper end, is therefore no sign that it's stable. In the other limit, if its carbon can also become graphite with no barrier, which may be too easy, the precursor alone still stops up to 650 °C in rev-vdW-DF2. Other residues, or fragments that don't reach bare C, can still shut the face, so that is no sign of stability either. Near or below the simulated amounts of N* and O*, DFT's layers rebuild the face or react, so their saturation is unsure, and a real face may go on reacting.", "rev-vdW-DF2": 323.0, "r²SCAN+rVV10": 323.0, "optB88-vdW": 323.0}, {"member": "NiCp2", "note": "None up to 923 K in RPBE. Perhaps lower in rev-vdW-DF2 and optB88-vdW. With shared crowding, 473 K. Any metal from the precursor by itself grows at this compound face's rates, though it would soon cover the face, so such growth may be false. The precursor's carbon has no sink in the model's main runs, so any that stays shuts the face, and limits the growth by assumption. A lack of deposition by the precursor alone, or a window's upper end, is therefore no sign that it's stable. In the other limit, if its carbon can also become graphite with no barrier, which may be too easy, the precursor alone first goes on depositing at 625 °C in rev-vdW-DF2. Only bare C atoms and chains become graphite, so any other fragments can jam the face, and delay that by over 100 K. Near or below the simulated amounts of Ni*, DFT's layers rebuild the face or react, so their saturation is unsure, and a real face may go on reacting.", "rev-vdW-DF2": 323.0, "r²SCAN+rVV10": 348.0, "optB88-vdW": 323.0}]}, {"quantity": "the lowest temperature at which the precursor by itself goes on depositing if its carbon can also become graphite with no barrier, in K", "methods_and_checks": ["Our own mean-field simulations of thermal ALD on one face of the film, every 25 °C from 50 to 650 °C, with rate constants from plane-wave DFT: rev-vdW-DF2's structures and vibrations, and each functional's single points. Doses are 10 Pa of the precursor for 2 s and 100 Pa of each co-reactant for 10 s. optB88-vdW is close kin to rev-vdW-DF2, and RPBE has no dispersion, which can give a molecule a false barrier to landing. The model has only the film's own surface and buries free carbon only where a quantity says so, so it can miss the decomposition that ends a real window. It assumes that by-products never return, so that an uphill cycle can run, that a dose of Si or B limits itself, and that just one layer of a compound film can react in a cycle, and mixes freely. It also assumes that H and a co-reactant's own species don't crowd the precursor's, though in DFT's layers they do. Many windows rest on that, so a note gives rev-vdW-DF2's value with shared crowding where it differs. Each cycle has its own list of steps, whose choice can change a carbon-bearing precursor's growth hundreds of times, and decide whether there is any. A full layer can jam, since a step's products need their whole size in it, which can give a false lack of growth. Growth can be very sensitive to those sizes: making one residue 7% smaller cut one cycle's a hundredfold, and giving fragments that differ only in H their own sizes, in place of one, moved some onsets by over 200 K, in several functionals alike. Growth counts as the film's where it's near its composition, the precursor doesn't go on depositing with its residues, and no one foreign solid stays favoured, with over one atom a nm² of its foreign elements on the face, through all the doses (in unlimited growth, the precursor's) of the last cycle, or of most of the last ones where they swing. One usually is after some dose, so a real film may be impure. Growth doesn't count as self-limited where a longer dose of the precursor, or of a co-reactant with Al or Zn, was found to raise the deposit steeply, to several layers. All four functionals put every checked deposition from a halide, a carbonyl or RuO4 too far uphill, by about half of its enthalpy's mean size, so a lack of growth, or etching, may be false even where they agree. This model missed our pass mark against published processes (70% of each outcome right, and temperatures within 50 K, better than guessing their median and 75% in order). So did an earlier version, whose cases guided its changes. It ran at its own doses, on flat faces, and is fitted to no case, but wasn't built blind to any. Growth counted, self-limited or not, at any temperature that the paper tried, unless one foreign solid stayed favoured. The figures are rev-vdW-DF2's. Its new cases are too few for a pass. Of 6 processes that grew the metal, it grew it in 3, but all of those are just old cases with one more dose. In 6 that grew an oxide or a nitride, it grew no metal, but nothing else either. For 7 precursors, its temperatures of decomposition were a mean 219 K from the published ones (42% of the absolute temperature; +162 K with its sign), or 120 K (23%; +40 K) if their carbon can become graphite, against 85 K for guessing their median. Many of the published ones are only upper bounds, and one is disputed. On the old cases, which are no test of the changes, it grew the metal in 19 of the 24 that did (RPBE in 4, and rev-vdW-DF2 in 2 if every adsorbate crowds every other), and wrongly in 3 of the 11 that didn't. It was off by 78 K (16%; +58 K) in 18 lowest reported temperatures of growth, against 47 K for guessing, and by 267 K (50%; +255 K) in 8 of decomposition, or 126 K (24%; +37 K) with graphite, against 86 K. Temperatures outside 50 to 650 °C count as those ends, and without graphite 9 of the 15 precursors didn't decompose below 650 °C. Most of the processes that grew the metal burn the ligands of Ru, Rh or Ir, and none confirms the model's growth from a chloride, or of a silicide or an aluminide. The model also missed our pass mark on published processes for Co, Cu, Ni, Pt, W and four nitrides, with no silicide or aluminide among them. They were listed beforehand, but the model was then changed after runs on closely related cycles, and a few weren't calculated. In rev-vdW-DF2 it grew the metal in 13 of 15 that did (7 if every adsorbate crowds every other, and 4 in RPBE), though two of those were only a Cu precursor's own decomposition. The count stayed at 13 until more of nitrogen's steps were added, which made it 14, but that came after these results had been seen, so the gain is no test. It grew the metal in just 2 of 12 more that had been set aside as poorer tests. It grew a conducting nitride in 2 of 10 that did, and only from 450 °C. Of 28 that gave an oxide, another nitride or nothing, it wrongly grew the conductor in 11 (4 with that crowding), and nothing in 14. With O₂ or O₃ as the only co-reactant, all 12 processes of Co, Cu, Ni and W really gave oxides, but it gave the metal in 7. It was off by a mean 122 K (23% of the absolute temperature; +89 K with its sign) in 11 lowest reported temperatures of growth, most of all on the nitrides, against 79 K for guessing their median. In 11 temperatures of decomposition, many only bounds and none on Cu or Ni, it was off by 264 K (51%; +264 K), or 135 K (26%; +84 K) with graphite, against 66 K. Those figures count as 650 °C the 2 that didn't grow below that, and the 7 that didn't decompose (1 with graphite)."], "members": [{"member": "Ni(CH2CHCH2)2", "note": "Any metal from the precursor by itself grows at this compound face's rates, though it would soon cover the face, so such growth may be false. The precursor's carbon has no sink in the model's main runs, so any that stays shuts the face, and limits the growth by assumption. A lack of deposition by the precursor alone, or a window's upper end, is therefore no sign that it's stable. In the other limit, if its carbon can also become graphite with no barrier, which may be too easy, the precursor alone first goes on depositing at 250 °C in rev-vdW-DF2. Only bare C atoms and chains become graphite, so any other fragments can jam the face, and delay that by over 100 K. Near or below the simulated amounts of Ni* and CH2CHCH2*, DFT's layers rebuild the face or react, so their saturation is unsure, and a real face may go on reacting.", "rev-vdW-DF2": 523.0, "r²SCAN+rVV10": 523.0, "optB88-vdW": 523.0, "RPBE": 498.0}, {"member": "Ni(CH2CHCH2)Cp", "note": "No temperature can be given in RPBE. Any metal from the precursor by itself grows at this compound face's rates, though it would soon cover the face, so such growth may be false. The precursor's carbon has no sink in the model's main runs, so any that stays shuts the face, and limits the growth by assumption. A lack of deposition by the precursor alone, or a window's upper end, is therefore no sign that it's stable. In the other limit, if its carbon can also become graphite with no barrier, which may be too easy, the precursor alone first goes on depositing at 550 °C in rev-vdW-DF2. Only bare C atoms and chains become graphite, so any other fragments can jam the face, and delay that by over 100 K. Near or below the simulated amounts of Ni*, DFT's layers rebuild the face or react, so their saturation is unsure, and a real face may go on reacting.", "rev-vdW-DF2": 823.0, "r²SCAN+rVV10": 873.0, "optB88-vdW": 848.0}, {"member": "Ni(CO)4", "note": "No temperature can be given in RPBE. With shared crowding, none. Any metal from the precursor by itself grows at this compound face's rates, though it would soon cover the face, so such growth may be false. The precursor's carbon has no sink in the model's main runs, so any that stays shuts the face, and limits the growth by assumption. A lack of deposition by the precursor alone, or a window's upper end, is therefore no sign that it's stable. In the other limit, if its carbon can also become graphite with no barrier, which may be too easy, the precursor alone first goes on depositing at 275 °C in rev-vdW-DF2. Only bare C atoms and chains become graphite, so any other fragments can jam the face, and delay that by over 100 K. Near or below the simulated amounts of Ni*, DFT's layers rebuild the face or react, so their saturation is unsure, and a real face may go on reacting.", "optB88-vdW": 498.0}, {"member": "Ni(EtCp)2", "note": "No temperature can be given in RPBE. With shared crowding, none. Any metal from the precursor by itself grows at this compound face's rates, though it would soon cover the face, so such growth may be false. The precursor's carbon has no sink in the model's main runs, so any that stays shuts the face, and limits the growth by assumption. A lack of deposition by the precursor alone, or a window's upper end, is therefore no sign that it's stable. In the other limit, if its carbon can also become graphite with no barrier, which may be too easy, the precursor alone first goes on depositing at 150 °C in rev-vdW-DF2. Only bare C atoms and chains become graphite, so any other fragments can jam the face, and delay that by over 100 K. Near or below the simulated amounts of Ni*, DFT's layers rebuild the face or react, so their saturation is unsure, and a real face may go on reacting.", "rev-vdW-DF2": 423.0, "optB88-vdW": 398.0}, {"member": "Ni(Me-amd)2", "note": "With shared crowding, 748 K. Any metal from the precursor by itself grows at this compound face's rates, though it would soon cover the face, so such growth may be false. As the precursor lands, a ligand already lets go of much of its hold on the metal, so its binding includes that, and its first barriers aren't those of the whole molecule. Whether a search finds such a form is partly chance, and can make similar precursors' binding differ by over 2 eV. The precursor's carbon has no sink in the model's main runs, so any that stays shuts the face, and limits the growth by assumption. A lack of deposition by the precursor alone, or a window's upper end, is therefore no sign that it's stable. In the other limit, if its carbon can also become graphite with no barrier, which may be too easy, the precursor alone first goes on depositing at 325 °C in rev-vdW-DF2. Only bare C atoms and chains become graphite, so any other fragments can jam the face, and delay that by over 100 K. Near or below the simulated amounts of Ni*, DFT's layers rebuild the face or react, so their saturation is unsure, and a real face may go on reacting.", "RPBE": 673.0}, {"member": "Ni(acac)2", "note": "No temperature can be given in rev-vdW-DF2, r²SCAN+rVV10, optB88-vdW and RPBE. The precursor's carbon has no sink in the model's main runs, so any that stays shuts the face, and limits the growth by assumption. A lack of deposition by the precursor alone, or a window's upper end, is therefore no sign that it's stable. In the other limit, if its carbon can also become graphite with no barrier, which may be too easy, the precursor alone still stops up to 650 °C in rev-vdW-DF2. Other residues, or fragments that don't reach bare C, can still shut the face, so that is no sign of stability either. Near or below the simulated amounts of O*, DFT's layers rebuild the face or react, so their saturation is unsure, and a real face may go on reacting."}, {"member": "Ni(dmap)2", "note": "No temperature can be given in rev-vdW-DF2, r²SCAN+rVV10, optB88-vdW and RPBE. Any metal from the precursor by itself grows at this compound face's rates, though it would soon cover the face, so such growth may be false. The precursor's carbon has no sink in the model's main runs, so any that stays shuts the face, and limits the growth by assumption. A lack of deposition by the precursor alone, or a window's upper end, is therefore no sign that it's stable. In the other limit, if its carbon can also become graphite with no barrier, which may be too easy, the precursor alone still stops up to 650 °C in rev-vdW-DF2. Other residues, or fragments that don't reach bare C, can still shut the face, so that is no sign of stability either. Near or below the simulated amounts of O*, DFT's layers rebuild the face or react, so their saturation is unsure, and a real face may go on reacting."}, {"member": "Ni(iPr-amd)2", "note": "No temperature can be given in RPBE. With shared crowding, none. Any metal from the precursor by itself grows at this compound face's rates, though it would soon cover the face, so such growth may be false. As the precursor lands, a ligand already lets go of much of its hold on the metal, so its binding includes that, and its first barriers aren't those of the whole molecule. Whether a search finds such a form is partly chance, and can make similar precursors' binding differ by over 2 eV. The precursor's carbon has no sink in the model's main runs, so any that stays shuts the face, and limits the growth by assumption. A lack of deposition by the precursor alone, or a window's upper end, is therefore no sign that it's stable. Only bare C atoms and chains become graphite, so any other fragments can jam the face, and delay that by over 100 K.", "r²SCAN+rVV10": 673.0}, {"member": "Ni(iPr-dad)2", "note": "No temperature can be given in RPBE. With shared crowding, none. Any metal from the precursor by itself grows at this compound face's rates, though it would soon cover the face, so such growth may be false. The precursor's carbon has no sink in the model's main runs, so any that stays shuts the face, and limits the growth by assumption. A lack of deposition by the precursor alone, or a window's upper end, is therefore no sign that it's stable. In the other limit, if its carbon can also become graphite with no barrier, which may be too easy, the precursor alone first goes on depositing at 400 °C in rev-vdW-DF2. Only bare C atoms and chains become graphite, so any other fragments can jam the face, and delay that by over 100 K.", "rev-vdW-DF2": 673.0, "r²SCAN+rVV10": 698.0}, {"member": "Ni(tmeda)Cl2", "note": "With shared crowding, 898 K. Any metal from the precursor by itself grows at this compound face's rates, though it would soon cover the face, so such growth may be false. The precursor's carbon has no sink in the model's main runs, so any that stays shuts the face, and limits the growth by assumption. A lack of deposition by the precursor alone, or a window's upper end, is therefore no sign that it's stable. In the other limit, if its carbon can also become graphite with no barrier, which may be too easy, the precursor alone first goes on depositing at 575 °C in rev-vdW-DF2. Only bare C atoms and chains become graphite, so any other fragments can jam the face, and delay that by over 100 K. Each functional takes free Ni(tmeda)Cl2 at its own lowest spin, with 0 unpaired electrons in rev-vdW-DF2, but 2 in r²SCAN+rVV10 and 2 in RPBE. On the face they all began from rev-vdW-DF2's spin, so one that favours another may bind it too weakly, by up to several tenths of an eV. Near or below the simulated amounts of Ni* and Cl*, DFT's layers rebuild the face or react, so their saturation is unsure, and a real face may go on reacting.", "rev-vdW-DF2": 848.0, "r²SCAN+rVV10": 848.0, "optB88-vdW": 848.0, "RPBE": 723.0}, {"member": "NiCp(NO)", "note": "No temperature can be given in rev-vdW-DF2, optB88-vdW and RPBE. With shared crowding, 898 K. Any metal from the precursor by itself grows at this compound face's rates, though it would soon cover the face, so such growth may be false. The precursor's carbon has no sink in the model's main runs, so any that stays shuts the face, and limits the growth by assumption. A lack of deposition by the precursor alone, or a window's upper end, is therefore no sign that it's stable. In the other limit, if its carbon can also become graphite with no barrier, which may be too easy, the precursor alone still stops up to 650 °C in rev-vdW-DF2. Other residues, or fragments that don't reach bare C, can still shut the face, so that is no sign of stability either. Near or below the simulated amounts of N* and O*, DFT's layers rebuild the face or react, so their saturation is unsure, and a real face may go on reacting.", "r²SCAN+rVV10": 923.0}, {"member": "NiCp2", "note": "No temperature can be given in r²SCAN+rVV10 and RPBE. With shared crowding, none. Any metal from the precursor by itself grows at this compound face's rates, though it would soon cover the face, so such growth may be false. The precursor's carbon has no sink in the model's main runs, so any that stays shuts the face, and limits the growth by assumption. A lack of deposition by the precursor alone, or a window's upper end, is therefore no sign that it's stable. In the other limit, if its carbon can also become graphite with no barrier, which may be too easy, the precursor alone first goes on depositing at 625 °C in rev-vdW-DF2. Only bare C atoms and chains become graphite, so any other fragments can jam the face, and delay that by over 100 K. Near or below the simulated amounts of Ni*, DFT's layers rebuild the face or react, so their saturation is unsure, and a real face may go on reacting.", "rev-vdW-DF2": 898.0, "optB88-vdW": 898.0}]}, {"quantity": "the width of the film's window of self-limited growth up to 400 °C, in K (25 for each temperature in it)", "methods_and_checks": ["Our own mean-field simulations of thermal ALD on one face of the film, every 25 °C from 50 to 650 °C, with rate constants from plane-wave DFT: rev-vdW-DF2's structures and vibrations, and each functional's single points. Doses are 10 Pa of the precursor for 2 s and 100 Pa of each co-reactant for 10 s. optB88-vdW is close kin to rev-vdW-DF2, and RPBE has no dispersion, which can give a molecule a false barrier to landing. The model has only the film's own surface and buries free carbon only where a quantity says so, so it can miss the decomposition that ends a real window. It assumes that by-products never return, so that an uphill cycle can run, that a dose of Si or B limits itself, and that just one layer of a compound film can react in a cycle, and mixes freely. It also assumes that H and a co-reactant's own species don't crowd the precursor's, though in DFT's layers they do. Many windows rest on that, so a note gives rev-vdW-DF2's value with shared crowding where it differs. Each cycle has its own list of steps, whose choice can change a carbon-bearing precursor's growth hundreds of times, and decide whether there is any. A full layer can jam, since a step's products need their whole size in it, which can give a false lack of growth. Growth can be very sensitive to those sizes: making one residue 7% smaller cut one cycle's a hundredfold, and giving fragments that differ only in H their own sizes, in place of one, moved some onsets by over 200 K, in several functionals alike. Growth counts as the film's where it's near its composition, the precursor doesn't go on depositing with its residues, and no one foreign solid stays favoured, with over one atom a nm² of its foreign elements on the face, through all the doses (in unlimited growth, the precursor's) of the last cycle, or of most of the last ones where they swing. One usually is after some dose, so a real film may be impure. Growth doesn't count as self-limited where a longer dose of the precursor, or of a co-reactant with Al or Zn, was found to raise the deposit steeply, to several layers. All four functionals put every checked deposition from a halide, a carbonyl or RuO4 too far uphill, by about half of its enthalpy's mean size, so a lack of growth, or etching, may be false even where they agree. This model missed our pass mark against published processes (70% of each outcome right, and temperatures within 50 K, better than guessing their median and 75% in order). So did an earlier version, whose cases guided its changes. It ran at its own doses, on flat faces, and is fitted to no case, but wasn't built blind to any. Growth counted, self-limited or not, at any temperature that the paper tried, unless one foreign solid stayed favoured. The figures are rev-vdW-DF2's. Its new cases are too few for a pass. Of 6 processes that grew the metal, it grew it in 3, but all of those are just old cases with one more dose. In 6 that grew an oxide or a nitride, it grew no metal, but nothing else either. For 7 precursors, its temperatures of decomposition were a mean 219 K from the published ones (42% of the absolute temperature; +162 K with its sign), or 120 K (23%; +40 K) if their carbon can become graphite, against 85 K for guessing their median. Many of the published ones are only upper bounds, and one is disputed. On the old cases, which are no test of the changes, it grew the metal in 19 of the 24 that did (RPBE in 4, and rev-vdW-DF2 in 2 if every adsorbate crowds every other), and wrongly in 3 of the 11 that didn't. It was off by 78 K (16%; +58 K) in 18 lowest reported temperatures of growth, against 47 K for guessing, and by 267 K (50%; +255 K) in 8 of decomposition, or 126 K (24%; +37 K) with graphite, against 86 K. Temperatures outside 50 to 650 °C count as those ends, and without graphite 9 of the 15 precursors didn't decompose below 650 °C. Most of the processes that grew the metal burn the ligands of Ru, Rh or Ir, and none confirms the model's growth from a chloride, or of a silicide or an aluminide. The model also missed our pass mark on published processes for Co, Cu, Ni, Pt, W and four nitrides, with no silicide or aluminide among them. They were listed beforehand, but the model was then changed after runs on closely related cycles, and a few weren't calculated. In rev-vdW-DF2 it grew the metal in 13 of 15 that did (7 if every adsorbate crowds every other, and 4 in RPBE), though two of those were only a Cu precursor's own decomposition. The count stayed at 13 until more of nitrogen's steps were added, which made it 14, but that came after these results had been seen, so the gain is no test. It grew the metal in just 2 of 12 more that had been set aside as poorer tests. It grew a conducting nitride in 2 of 10 that did, and only from 450 °C. Of 28 that gave an oxide, another nitride or nothing, it wrongly grew the conductor in 11 (4 with that crowding), and nothing in 14. With O₂ or O₃ as the only co-reactant, all 12 processes of Co, Cu, Ni and W really gave oxides, but it gave the metal in 7. It was off by a mean 122 K (23% of the absolute temperature; +89 K with its sign) in 11 lowest reported temperatures of growth, most of all on the nitrides, against 79 K for guessing their median. In 11 temperatures of decomposition, many only bounds and none on Cu or Ni, it was off by 264 K (51%; +264 K), or 135 K (26%; +84 K) with graphite, against 66 K. Those figures count as 650 °C the 2 that didn't grow below that, and the 7 that didn't decompose (1 with graphite)."], "members": [{"member": "Ni(CH2CHCH2)2", "note": "Any metal from the precursor by itself grows at this compound face's rates, though it would soon cover the face, so such growth may be false. The precursor's carbon has no sink in the model's main runs, so any that stays shuts the face, and limits the growth by assumption. A lack of deposition by the precursor alone, or a window's upper end, is therefore no sign that it's stable. In the other limit, if its carbon can also become graphite with no barrier, which may be too easy, the precursor alone first goes on depositing at 250 °C in rev-vdW-DF2. Only bare C atoms and chains become graphite, so any other fragments can jam the face, and delay that by over 100 K. Growth counts as self-limited at 300 °C in optB88-vdW, though it's unlimited at a lower temperature. Only thresholds tell the two apart, so it may still rise in step with the dose. At 225 °C in RPBE, where no growth is given, Ni starts to deposit within 200 more cycles, though perhaps not as the pure film. A functional was run so long at one temperature at most, so growth may start late at others too. Near or below the simulated amounts of Ni* and CH2CHCH2*, DFT's layers rebuild the face or react, so their saturation is unsure, and a real face may go on reacting.", "rev-vdW-DF2": 0.0, "r²SCAN+rVV10": 0.0, "optB88-vdW": 0.0, "RPBE": 0.0}, {"member": "Ni(CH2CHCH2)Cp", "note": "Any metal from the precursor by itself grows at this compound face's rates, though it would soon cover the face, so such growth may be false. The precursor's carbon has no sink in the model's main runs, so any that stays shuts the face, and limits the growth by assumption. A lack of deposition by the precursor alone, or a window's upper end, is therefore no sign that it's stable. In the other limit, if its carbon can also become graphite with no barrier, which may be too easy, the precursor alone first goes on depositing at 550 °C in rev-vdW-DF2. Only bare C atoms and chains become graphite, so any other fragments can jam the face, and delay that by over 100 K. Near or below the simulated amounts of Ni*, DFT's layers rebuild the face or react, so their saturation is unsure, and a real face may go on reacting.", "rev-vdW-DF2": 0.0, "r²SCAN+rVV10": 0.0, "optB88-vdW": 0.0, "RPBE": 0.0}, {"member": "Ni(CO)4", "note": "Any metal from the precursor by itself grows at this compound face's rates, though it would soon cover the face, so such growth may be false. The precursor's carbon has no sink in the model's main runs, so any that stays shuts the face, and limits the growth by assumption. A lack of deposition by the precursor alone, or a window's upper end, is therefore no sign that it's stable. In the other limit, if its carbon can also become graphite with no barrier, which may be too easy, the precursor alone first goes on depositing at 275 °C in rev-vdW-DF2. Only bare C atoms and chains become graphite, so any other fragments can jam the face, and delay that by over 100 K. Near or below the simulated amounts of Ni*, DFT's layers rebuild the face or react, so their saturation is unsure, and a real face may go on reacting.", "rev-vdW-DF2": 0.0, "r²SCAN+rVV10": 0.0, "optB88-vdW": 0.0, "RPBE": 0.0}, {"member": "Ni(EtCp)2", "note": "Any metal from the precursor by itself grows at this compound face's rates, though it would soon cover the face, so such growth may be false. The precursor's carbon has no sink in the model's main runs, so any that stays shuts the face, and limits the growth by assumption. A lack of deposition by the precursor alone, or a window's upper end, is therefore no sign that it's stable. In the other limit, if its carbon can also become graphite with no barrier, which may be too easy, the precursor alone first goes on depositing at 150 °C in rev-vdW-DF2. Only bare C atoms and chains become graphite, so any other fragments can jam the face, and delay that by over 100 K. Growth counts as self-limited at 500 to 625 °C in r²SCAN+rVV10, though it's unlimited at a lower temperature. Only thresholds tell the two apart, so it may still rise in step with the dose. At 100 °C in optB88-vdW, where no growth is given, Ni starts to deposit within 200 more cycles, though perhaps not as the pure film. A functional was run so long at one temperature at most, so growth may start late at others too. Near or below the simulated amounts of Ni*, DFT's layers rebuild the face or react, so their saturation is unsure, and a real face may go on reacting.", "rev-vdW-DF2": 0.0, "r²SCAN+rVV10": 0.0, "optB88-vdW": 0.0, "RPBE": 0.0}, {"member": "Ni(Me-amd)2", "note": "Any metal from the precursor by itself grows at this compound face's rates, though it would soon cover the face, so such growth may be false. As the precursor lands, a ligand already lets go of much of its hold on the metal, so its binding includes that, and its first barriers aren't those of the whole molecule. Whether a search finds such a form is partly chance, and can make similar precursors' binding differ by over 2 eV. The precursor's carbon has no sink in the model's main runs, so any that stays shuts the face, and limits the growth by assumption. A lack of deposition by the precursor alone, or a window's upper end, is therefore no sign that it's stable. In the other limit, if its carbon can also become graphite with no barrier, which may be too easy, the precursor alone first goes on depositing at 325 °C in rev-vdW-DF2. Only bare C atoms and chains become graphite, so any other fragments can jam the face, and delay that by over 100 K. Near or below the simulated amounts of Ni*, DFT's layers rebuild the face or react, so their saturation is unsure, and a real face may go on reacting.", "rev-vdW-DF2": 0.0, "r²SCAN+rVV10": 0.0, "optB88-vdW": 0.0, "RPBE": 0.0}, {"member": "Ni(PF3)4", "rev-vdW-DF2": 0.0, "r²SCAN+rVV10": 0.0, "optB88-vdW": 0.0, "RPBE": 0.0}, {"member": "Ni(acac)2", "note": "The precursor's carbon has no sink in the model's main runs, so any that stays shuts the face, and limits the growth by assumption. A lack of deposition by the precursor alone, or a window's upper end, is therefore no sign that it's stable. In the other limit, if its carbon can also become graphite with no barrier, which may be too easy, the precursor alone still stops up to 650 °C in rev-vdW-DF2. Other residues, or fragments that don't reach bare C, can still shut the face, so that is no sign of stability either. Near or below the simulated amounts of O*, DFT's layers rebuild the face or react, so their saturation is unsure, and a real face may go on reacting.", "rev-vdW-DF2": 0.0, "r²SCAN+rVV10": 0.0, "optB88-vdW": 0.0, "RPBE": 0.0}, {"member": "Ni(dmap)2", "note": "Any metal from the precursor by itself grows at this compound face's rates, though it would soon cover the face, so such growth may be false. The precursor's carbon has no sink in the model's main runs, so any that stays shuts the face, and limits the growth by assumption. A lack of deposition by the precursor alone, or a window's upper end, is therefore no sign that it's stable. In the other limit, if its carbon can also become graphite with no barrier, which may be too easy, the precursor alone still stops up to 650 °C in rev-vdW-DF2. Other residues, or fragments that don't reach bare C, can still shut the face, so that is no sign of stability either. Growth counts as self-limited at 625 °C in rev-vdW-DF2, though it's unlimited at a lower temperature. Only thresholds tell the two apart, so it may still rise in step with the dose. Near or below the simulated amounts of O*, DFT's layers rebuild the face or react, so their saturation is unsure, and a real face may go on reacting.", "rev-vdW-DF2": 0.0, "r²SCAN+rVV10": 0.0, "optB88-vdW": 0.0, "RPBE": 0.0}, {"member": "Ni(iPr-amd)2", "note": "Any metal from the precursor by itself grows at this compound face's rates, though it would soon cover the face, so such growth may be false. As the precursor lands, a ligand already lets go of much of its hold on the metal, so its binding includes that, and its first barriers aren't those of the whole molecule. Whether a search finds such a form is partly chance, and can make similar precursors' binding differ by over 2 eV. The precursor's carbon has no sink in the model's main runs, so any that stays shuts the face, and limits the growth by assumption. A lack of deposition by the precursor alone, or a window's upper end, is therefore no sign that it's stable. Only bare C atoms and chains become graphite, so any other fragments can jam the face, and delay that by over 100 K. At 350 °C in r²SCAN+rVV10, where no growth is given, Ni starts to deposit within 200 more cycles, though perhaps not as the pure film. A functional was run so long at one temperature at most, so growth may start late at others too.", "rev-vdW-DF2": 0.0, "r²SCAN+rVV10": 0.0, "optB88-vdW": 0.0, "RPBE": 0.0}, {"member": "Ni(iPr-dad)2", "note": "Any metal from the precursor by itself grows at this compound face's rates, though it would soon cover the face, so such growth may be false. The precursor's carbon has no sink in the model's main runs, so any that stays shuts the face, and limits the growth by assumption. A lack of deposition by the precursor alone, or a window's upper end, is therefore no sign that it's stable. In the other limit, if its carbon can also become graphite with no barrier, which may be too easy, the precursor alone first goes on depositing at 400 °C in rev-vdW-DF2. Only bare C atoms and chains become graphite, so any other fragments can jam the face, and delay that by over 100 K.", "rev-vdW-DF2": 0.0, "r²SCAN+rVV10": 0.0, "optB88-vdW": 0.0, "RPBE": 0.0}, {"member": "Ni(tmeda)Cl2", "note": "Any metal from the precursor by itself grows at this compound face's rates, though it would soon cover the face, so such growth may be false. The precursor's carbon has no sink in the model's main runs, so any that stays shuts the face, and limits the growth by assumption. A lack of deposition by the precursor alone, or a window's upper end, is therefore no sign that it's stable. In the other limit, if its carbon can also become graphite with no barrier, which may be too easy, the precursor alone first goes on depositing at 575 °C in rev-vdW-DF2. Only bare C atoms and chains become graphite, so any other fragments can jam the face, and delay that by over 100 K. Each functional takes free Ni(tmeda)Cl2 at its own lowest spin, with 0 unpaired electrons in rev-vdW-DF2, but 2 in r²SCAN+rVV10 and 2 in RPBE. On the face they all began from rev-vdW-DF2's spin, so one that favours another may bind it too weakly, by up to several tenths of an eV. At 250 °C in r²SCAN+rVV10, where no growth is given, Ni starts to deposit within 200 more cycles, though perhaps not as the pure film. A functional was run so long at one temperature at most, so growth may start late at others too. Near or below the simulated amounts of Ni* and Cl*, DFT's layers rebuild the face or react, so their saturation is unsure, and a real face may go on reacting.", "rev-vdW-DF2": 0.0, "r²SCAN+rVV10": 0.0, "optB88-vdW": 0.0, "RPBE": 0.0}, {"member": "NiCl2", "note": "For this halide the functionals may err downhill. rev-vdW-DF2's enthalpy of NiCl2(g) → Ni(s) + Cl2(g) at 25 °C is 0.29 eV, 63% under CCSD(T)'s 0.78 (which uses the metal's measured sublimation), and optB88-vdW's is near it. So their growth, above all by the precursor alone, may be false or begin too cold. Any metal from the precursor by itself grows at this compound face's rates, though it would soon cover the face, so such growth may be false. In rev-vdW-DF2 NiCl2's dose is over 10,000 times its vapour pressure at 50 to 275 °C, so it would probably just condense there. The model doesn't let it, so any growth there may be false. Near or below the simulated amounts of Ni* and Cl*, DFT's layers rebuild the face or react, so their saturation is unsure, and a real face may go on reacting.", "rev-vdW-DF2": 0.0, "r²SCAN+rVV10": 0.0, "optB88-vdW": 0.0, "RPBE": 0.0}, {"member": "NiCp(NO)", "note": "Any metal from the precursor by itself grows at this compound face's rates, though it would soon cover the face, so such growth may be false. The precursor's carbon has no sink in the model's main runs, so any that stays shuts the face, and limits the growth by assumption. A lack of deposition by the precursor alone, or a window's upper end, is therefore no sign that it's stable. In the other limit, if its carbon can also become graphite with no barrier, which may be too easy, the precursor alone still stops up to 650 °C in rev-vdW-DF2. Other residues, or fragments that don't reach bare C, can still shut the face, so that is no sign of stability either. Near or below the simulated amounts of N* and O*, DFT's layers rebuild the face or react, so their saturation is unsure, and a real face may go on reacting.", "rev-vdW-DF2": 0.0, "r²SCAN+rVV10": 0.0, "optB88-vdW": 0.0, "RPBE": 0.0}, {"member": "NiCp2", "note": "Any metal from the precursor by itself grows at this compound face's rates, though it would soon cover the face, so such growth may be false. The precursor's carbon has no sink in the model's main runs, so any that stays shuts the face, and limits the growth by assumption. A lack of deposition by the precursor alone, or a window's upper end, is therefore no sign that it's stable. In the other limit, if its carbon can also become graphite with no barrier, which may be too easy, the precursor alone first goes on depositing at 625 °C in rev-vdW-DF2. Only bare C atoms and chains become graphite, so any other fragments can jam the face, and delay that by over 100 K. Near or below the simulated amounts of Ni*, DFT's layers rebuild the face or react, so their saturation is unsure, and a real face may go on reacting.", "rev-vdW-DF2": 0.0, "r²SCAN+rVV10": 0.0, "optB88-vdW": 0.0, "RPBE": 0.0}], "agreement": {"margin": 25.0, "all methods but RPBE": {"on_each_member's_sign": {"agree": 0, "disagree": 0, "too_close_to_tell": 14}, "on_each_pair's_order": {"agree": 0, "disagree": 0, "too_close_to_tell": 91}}, "all methods": {"on_each_member's_sign": {"agree": 0, "disagree": 0, "too_close_to_tell": 14}, "on_each_pair's_order": {"agree": 0, "disagree": 0, "too_close_to_tell": 91}}, "r²SCAN+rVV10 against rev-vdW-DF2": {"on_each_member's_sign": {"agree": 0, "disagree": 0, "too_close_to_tell": 14}, "on_each_pair's_order": {"agree": 0, "disagree": 0, "too_close_to_tell": 91}, "mean_difference": 0.0, "mean_absolute_difference_as_percent_of_the_mean_size": null, "mean_absolute_difference_in_changes_between_members_as_percent_of_their_mean_size": null}, "optB88-vdW against rev-vdW-DF2": {"on_each_member's_sign": {"agree": 0, "disagree": 0, "too_close_to_tell": 14}, "on_each_pair's_order": {"agree": 0, "disagree": 0, "too_close_to_tell": 91}, "mean_difference": 0.0, "mean_absolute_difference_as_percent_of_the_mean_size": null, "mean_absolute_difference_in_changes_between_members_as_percent_of_their_mean_size": null}, "RPBE against rev-vdW-DF2": {"on_each_member's_sign": {"agree": 0, "disagree": 0, "too_close_to_tell": 14}, "on_each_pair's_order": {"agree": 0, "disagree": 0, "too_close_to_tell": 91}, "mean_difference": 0.0, "mean_absolute_difference_as_percent_of_the_mean_size": null, "mean_absolute_difference_in_changes_between_members_as_percent_of_their_mean_size": null}}}]}